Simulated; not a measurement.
{"material": "F-43m AlP(110) on R-3m SrUO₄(11-20)", "family": "junctions of semiconductors and insulators", "design": {"substrate": "SrUO4", "film": "AlP", "fit": 1}, "method": "One abrupt interface between two stoichiometric slabs in vacuum, at 0 K, with the film strained to the substrate. Each crystal was relaxed beforehand in r²SCAN+rVV10 in VASP. The learned potential PET-MAD ranked its faces and endings, and with D3 chose the arrangement, and but for a ferromagnet set the film's thinning and inner displacements and each slab's far face, which DFT holds as they are. r²SCAN+rVV10 in our DFT code (PAW, 480 eV, dipole correction) relaxed up to 6 Å on each side of the interface, and the same atoms of each slab alone, for up to three pairs of endings. The values are those of the pair with the highest work of separation less what its two cuts cost in the potential. Band edges are those of the unstrained bulk crystals in HSE06, plus any spin–orbit shift from r²SCAN in VASP, lined up by the atoms' potentials in each slab's middle, and followed to the interface along any field there.", "check_against_measurements": {"summary": "The valence offsets were compared with published measurements on 103 pairs, whatever face was measured, and the conduction offsets on 40, many of them derived from measured gaps. They were 0.91 and 0.93 eV off (root mean square). Half of the valence offsets were within 0.38 eV, but 19 missed by over 1 eV, and the worst by 3.9 eV. Sorted afterwards, those with a face that is said to be made neutral by a partly filled plane, or with a warning of a field, did no better than predicting no change, and those with a gap of over 6 eV were about 1.2 eV off. The work and the dipole are unchecked. About a fifth of the library was added after this comparison: most of its magnets, ordered alloys and semimetals, every crystal of over 24 atoms, and those with Pr, Nd or a noble gas.", "properties": {"valence offset": {"bar": "missed, with a mean error in a change of 0.92 eV, against a bar of 0.35 and 1.76 for predicting no change", "least_change_taken_as_resolved": "0.95 eV"}, "conduction offset": {"bar": "missed, with a mean error in a change of 0.70 eV, against a bar of 0.35 and 1.42 for predicting no change", "least_change_taken_as_resolved": "0.95 eV"}}}, "known_limit": "Our DFT code often warns that a k-mesh, which is shifted off Γ, lacks the crystal's symmetry. For 107 bulk crystals with that warning, the HSE06 gaps were within 0.1 eV of VASP's. Its effect on the slabs is untested.", "warnings": ["Nothing tests whether the two crystals would react, or whether this interface could be grown. Other faces, endings or oxygen contents can give very different values."], "caution": "Some of these results are doubtful; see the notes after them.", "substrate": {"formula": "SrUO4", "space_group": "R-3m", "lattice_lengths_A": [3.905, 3.905, 18.553], "face": "(11-20)", "cells_in_the_ending": 1, "outer_planes_before_relaxing": "SrUO₄, SrUO₄ at 2.0 Å", "hse06_gap_eV": 3.36, "spin_orbit_coupling_included": true, "bare_ionisation_energy_eV": 5.72, "bare_electron_affinity_eV": 2.36}, "film": {"formula": "AlP", "space_group": "F-43m", "lattice_lengths_A": [5.464, 5.464, 5.464], "face": "(110)", "cells_in_the_ending": 1, "outer_planes_before_relaxing": "AlP, AlP at 1.9 Å", "hse06_gap_eV": 2.27, "spin_orbit_coupling_included": false, "bare_ionisation_energy_eV": 6.27, "bare_electron_affinity_eV": 4.0}, "fit": "2 cells of AlP(110) on 1 of SrUO₄(11-20), with [1-12] along [1-10-1], in 41.8 Å² and 100 atoms; the film is strained by +1.1% and −2.0% in the plane and +0.3% along its normal", "values": {"valence_offset_eV": 2.25, "conduction_offset_eV": 1.15, "work_of_separation_J_per_m2": 1.62, "shortest_distance_across_A": 1.77, "interface_dipole_eV": 2.79, "alignment": "staggered (type II), with the lower conduction edge in SrUO₄ and the higher valence edge in AlP"}, "standard_errors": {}, "definitions": {"valence_offset_eV": "The film's valence edge less the substrate's.", "conduction_offset_eV": "The film's conduction edge less the substrate's.", "work_of_separation_J_per_m2": "The energy to part the interface into two relaxed slabs, with the film still strained.", "shortest_distance_across_A": "The shortest distance between an atom of the substrate and one of the film.", "interface_dipole_eV": "How far joining raises the film's levels against the substrate's, from where a common vacuum level puts them."}, "search": ["the learned potential PET-MAD, with D3's dispersion, relaxed 32 placings, and has a work of separation of 1.89 J/m² for this one", "SrUO₄ ends, before relaxing and in one cell of its face, in SrUO₄, SrUO₄ at 2.0 Å", "AlP ends, before relaxing and in one cell of its face, in AlP, AlP at 1.9 Å"], "other_endings": [], "bonding": "shortest distance across 1.77 Å (Al–O, the film's atom first); contacts within 1.17 times their covalent radii and 0.7 Å of both atoms' shortest: Al–O 7.2 per nm² at 1.77–1.83 Å, P–U 2.4 per nm² at 2.91 Å, P–Sr 2.4 per nm² at 3.06 Å", "structure": {"cell_A": [[6.583, 0.0, 0.0], [-2.316, 6.354, 0.0], [0.0, 0.0, 51.2]], "symbols": "Sr U O O O O Sr U O O O O Sr U O O O O Sr U O O O O Sr U O O O O Sr U O O O O Sr U O O O O Sr U O O O O Sr U O O O O Sr U O O O O Al P Al P Al P Al P Al P Al P Al P Al P Al P Al P Al P Al P Al P Al P Al P Al P Al P Al P Al P Al P", "substrate_atoms": 60, "positions_from_the_learned_potential_A": [[-1.15, 3.16, 6.82], [1.0, 6.34, 7.06], [3.0, 2.04, 6.83], [1.32, 4.26, 6.85], [5.16, 0.6, 6.83], [-0.85, 5.71, 6.83], [-2.3, 6.35, 8.79], [2.14, 3.17, 8.8], [1.9, 5.48, 8.93], [2.38, 0.86, 8.93], [4.01, 3.79, 8.72], [0.27, 2.54, 8.73], [-1.15, 3.18, 10.78], [0.98, 6.35, 10.83], [3.02, 2.33, 10.77], [1.25, 4.03, 10.78], [5.14, 0.68, 10.82], [-0.87, 5.67, 10.81], [6.58, 0.0, 12.75], [2.13, 3.18, 12.75], [1.82, 5.46, 12.75], [2.45, 0.89, 12.75], [3.99, 3.85, 12.75], [0.28, 2.5, 12.75], [5.42, 3.18, 14.7], [3.29, 0.0, 14.7], [2.98, 2.29, 14.7], [1.29, 4.07, 14.7], [5.15, 0.68, 14.7], [-0.88, 5.68, 14.7], [6.58, 0.0, 16.65], [2.13, 3.18, 16.65], [1.82, 5.46, 16.65], [2.45, 0.89, 16.65], [3.99, 3.85, 16.65], [0.28, 2.5, 16.65], [5.42, 3.18, 18.61], [3.29, 0.0, 18.61], [2.98, 2.29, 18.61], [1.29, 4.07, 18.61], [5.15, 0.68, 18.61], [-0.88, 5.68, 18.61], [6.54, 0.02, 20.58], [2.17, 3.18, 20.51], [1.81, 5.39, 20.7], [2.44, 0.88, 20.55], [4.04, 3.84, 20.56], [0.3, 2.55, 20.64], [-1.13, 3.23, 22.55], [3.19, 0.1, 22.51], [2.84, 2.35, 22.5], [1.16, 4.25, 23.0], [5.07, 0.71, 22.72], [-0.98, 5.8, 22.52], [0.02, 0.07, 24.67], [2.27, 3.31, 24.56], [2.09, 5.32, 25.34], [2.53, 0.82, 24.52], [4.02, 4.0, 24.24], [0.37, 2.62, 25.28], [0.14, 0.01, 43.77], [0.28, 2.22, 44.38], [-0.69, 2.94, 42.35], [-0.75, 5.31, 42.26], [-1.85, 6.13, 40.32], [0.39, 2.15, 40.36], [-0.69, 2.94, 38.41], [-0.75, 5.31, 38.41], [-1.84, 6.12, 36.47], [0.41, 2.14, 36.47], [-0.69, 2.94, 34.53], [-0.75, 5.31, 34.53], [-1.84, 6.12, 32.6], [0.41, 2.14, 32.6], [-0.68, 2.95, 30.63], [-0.75, 5.32, 30.71], [-1.93, 6.12, 28.81], [0.46, 2.13, 28.72], [-0.58, 3.03, 26.78], [-0.76, 5.31, 27.01], [2.27, 3.18, 43.77], [2.42, 5.4, 44.38], [1.45, 6.12, 42.35], [3.7, 2.14, 42.26], [2.6, 2.96, 40.32], [2.52, 5.33, 40.36], [1.45, 6.12, 38.41], [3.7, 2.14, 38.41], [2.61, 2.94, 36.47], [2.54, 5.31, 36.47], [1.45, 6.12, 34.53], [3.7, 2.14, 34.53], [2.61, 2.94, 32.6], [2.54, 5.31, 32.6], [1.46, 6.1, 30.6], [3.71, 2.13, 30.68], [2.65, 3.02, 28.74], [2.46, 5.36, 28.65], [3.25, 0.1, 26.02], [3.78, 2.26, 26.8]], "relaxed_positions_A": [[-1.15, 3.16, 6.82], [1.0, 6.34, 7.06], [3.0, 2.04, 6.83], [1.32, 4.26, 6.85], [5.16, 0.6, 6.83], [-0.85, 5.71, 6.83], [-2.3, 6.35, 8.79], [2.14, 3.17, 8.8], [1.9, 5.48, 8.93], [2.38, 0.86, 8.93], [4.01, 3.79, 8.72], [0.27, 2.54, 8.73], [-1.15, 3.18, 10.78], [0.98, 6.35, 10.83], [3.02, 2.33, 10.77], [1.25, 4.03, 10.78], [5.14, 0.68, 10.82], [-0.87, 5.67, 10.81], [6.58, 0.0, 12.75], [2.13, 3.18, 12.75], [1.82, 5.46, 12.75], [2.45, 0.89, 12.75], [3.99, 3.85, 12.75], [0.28, 2.5, 12.75], [5.42, 3.18, 14.7], [3.29, 0.0, 14.7], [2.98, 2.29, 14.7], [1.29, 4.07, 14.7], [5.15, 0.68, 14.7], [-0.88, 5.68, 14.7], [6.58, 0.0, 16.65], [2.13, 3.18, 16.65], [1.82, 5.46, 16.65], [2.45, 0.89, 16.65], [3.99, 3.85, 16.65], [0.28, 2.5, 16.65], [5.42, 3.18, 18.61], [3.29, 0.0, 18.61], [2.98, 2.29, 18.61], [1.29, 4.07, 18.61], [5.15, 0.68, 18.61], [-0.88, 5.68, 18.61], [6.56, 0.01, 20.59], [2.16, 3.18, 20.54], [1.82, 5.44, 20.63], [2.44, 0.89, 20.55], [4.02, 3.84, 20.57], [0.29, 2.53, 20.61], [-1.11, 3.18, 22.56], [3.24, 0.06, 22.49], [2.95, 2.31, 22.5], [1.24, 4.14, 22.79], [5.13, 0.66, 22.67], [-0.92, 5.74, 22.52], [0.05, 0.02, 24.65], [2.27, 3.27, 24.46], [2.03, 5.33, 25.13], [2.5, 0.84, 24.48], [4.04, 3.97, 24.26], [0.33, 2.63, 25.15], [0.06, 0.0, 43.72], [0.21, 2.22, 44.34], [-0.76, 2.94, 42.31], [-0.83, 5.31, 42.21], [-1.93, 6.13, 40.27], [0.31, 2.15, 40.31], [-0.76, 2.94, 38.36], [-0.83, 5.31, 38.36], [-1.92, 6.12, 36.42], [0.33, 2.13, 36.42], [-0.76, 2.94, 34.49], [-0.83, 5.31, 34.49], [-1.92, 6.12, 32.55], [0.33, 2.13, 32.55], [-0.73, 2.94, 30.58], [-0.82, 5.3, 30.66], [-1.97, 6.13, 28.76], [0.41, 2.13, 28.64], [-0.58, 3.02, 26.68], [-0.68, 5.29, 27.03], [2.19, 3.18, 43.72], [2.34, 5.4, 44.34], [1.37, 6.11, 42.31], [3.62, 2.13, 42.21], [2.52, 2.95, 40.27], [2.44, 5.33, 40.31], [1.37, 6.12, 38.36], [3.62, 2.13, 38.36], [2.53, 2.94, 36.42], [2.46, 5.31, 36.42], [1.37, 6.12, 34.49], [3.62, 2.13, 34.49], [2.53, 2.94, 32.55], [2.46, 5.31, 32.55], [1.4, 6.11, 30.56], [3.65, 2.13, 30.62], [2.6, 3.01, 28.7], [2.39, 5.35, 28.57], [3.28, 0.11, 25.97], [3.77, 2.27, 26.74]], "largest_force_eV_per_A": 0.068}, "notes_on_the_results": {"warnings": ["The joined cell has next to no gap in r²SCAN, so the offsets depend on how the states there are filled."]}, "run_times": ["structure search with the learned potential PET-MAD and D3 (100 atoms): 195 s on 16 vCPUs (AMD EPYC).", "r²SCAN+rVV10 potentials and edges of a bulk crystal in our DFT code (6 atoms): 7 s on 16 vCPUs (Intel Xeon).", "HSE06 band edges of a bulk crystal in our DFT code (6 atoms): 26 s on 16 vCPUs (AMD EPYC).", "r²SCAN+rVV10 potentials and edges of a bulk crystal in our DFT code (2 atoms): 12 s on 16 vCPUs (AMD EPYC).", "HSE06 band edges of a bulk crystal in our DFT code (2 atoms): 4 s on 16 vCPUs (AMD EPYC).", "r²SCAN+rVV10 relaxation of a slab in our DFT code, 2 runs (60 to 100 atoms): 833 to 1,398 s each on 16 vCPUs (AMD EPYC).", "r²SCAN+rVV10 single point of a slab in our DFT code, 2 runs (60 to 100 atoms): 134 to 371 s each on 16 vCPUs (AMD EPYC).", "r²SCAN+rVV10 relaxation of a slab in our DFT code (40 atoms): 19 s on 16 vCPUs (AMD EPYC).", "r²SCAN+rVV10 single point of a slab in our DFT code (40 atoms): 35 s on 16 vCPUs (Intel Xeon)."]}